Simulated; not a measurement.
{"material": "Imma Zn₂SnO₄(100) [spinel (110)] on I4/mmm OsAl₂(101)", "family": "junctions of semiconductors and insulators", "design": {"substrate": "OsAl2", "film": "Zn2SnO4", "fit": 1}, "method": "One abrupt interface between two stoichiometric slabs in vacuum, at 0 K, with the film strained to the substrate. Indices are on the axes of each space group's standard setting. Each crystal was relaxed beforehand in r²SCAN+rVV10 in VASP. The learned potential PET-MAD ranked its faces and endings, and with D3 chose the arrangement, and but for magnetic metals and some other magnets set the film's thinning and inner displacements and each slab's far face, which DFT holds as they are. r²SCAN+rVV10 in our DFT code (PAW, 480 eV, dipole correction) relaxed up to 6 Å on each side of the interface, and the same atoms of each slab alone, for up to three pairs of endings. The values are those of the pair with the highest work of separation less the cost of its two cuts, which is the potential's less what the bare slabs gain in DFT. Band edges are those of the unstrained bulk crystals in HSE06, plus any spin–orbit shift from r²SCAN in VASP, lined up by the atoms' potentials in each slab's middle, and followed to the interface along any field there.", "check_against_measurements": {"summary": "The valence offsets were compared with published measurements on 103 pairs, whatever face was measured, and the conduction offsets on 40, many of them derived from measured gaps. They were 0.91 and 0.93 eV off (root mean square). Half of the valence offsets were within 0.38 eV, but 19 missed by over 1 eV, and the worst by 3.9 eV. Sorted afterwards, those with a face that is said to be made neutral by a partly filled plane, or with a warning of a field, did no better than predicting no change, and those with a gap of over 6 eV were about 1.2 eV off. The work and the dipole are unchecked. About a fifth of the library was added after this comparison: most of its magnets, ordered alloys and semimetals, every crystal of over 24 atoms, and those with Pr, Nd or a noble gas.", "properties": {"valence offset": {"bar": "missed, with a mean error in a change of 0.92 eV, against a bar of 0.35 and 1.76 for predicting no change", "least_change_taken_as_resolved": "0.95 eV"}, "conduction offset": {"bar": "missed, with a mean error in a change of 0.70 eV, against a bar of 0.35 and 1.42 for predicting no change", "least_change_taken_as_resolved": "0.95 eV"}}}, "known_limit": "Our DFT code often warns that a k-mesh, which is shifted off Γ, lacks the crystal's symmetry. For 107 bulk crystals with that warning, the HSE06 gaps were within 0.1 eV of VASP's. Its effect on the slabs is untested.", "warnings": ["Zn₂SnO₄ is a small ordered cell, which stands for a crystal whose mixed atoms are usually disordered. Its gap and band edges may differ from a random one's by a few tenths of an eV.", "Nothing tests how far the two crystals would react in time, or whether this interface could be grown. Other faces, endings or oxygen contents can give very different values."], "caution": "Some of these results are doubtful; see the notes after them.", "substrate": {"formula": "OsAl2", "space_group": "I4/mmm", "lattice_lengths_A": [3.149, 3.149, 8.285], "face": "(101)", "cells_in_the_ending": 1, "outer_planes_before_relaxing": "Al, Os at 1.0 Å, Al at 2.0 Å, Al at 2.9 Å", "on_the_relaxed_bare_face": "each element's outermost atom lies at a depth of 0.0 Å for Al and 0.9 Å for Os", "hse06_gap_eV": 1.03, "r2scan_rvv10_gap_without_spin_orbit_coupling_eV": 0.5, "spin_orbit_coupling_included": true, "bare_ionisation_energy_eV": 4.51, "bare_electron_affinity_eV": 3.48}, "film": {"formula": "Zn2SnO4", "space_group": "Imma", "lattice_lengths_A": [5.984, 6.236, 8.66], "face": "(100)", "cells_in_the_ending": 1, "outer_planes_before_relaxing": "ZnSnO₂, Zn₂O₄ at 1.5 Å, Zn₂Sn₂O₄ at 3.0 Å (the cut goes through a plane of Zn₂Sn₂O₄, and leaves it partly filled, with ZnSnO₂)", "on_the_relaxed_bare_face": "each element's outermost atom lies at a depth of 0.0 Å for O, 0.6 Å for Sn and 1.0 Å for Zn", "note": "The lattice lengths are the unstrained crystal's, and the bare levels the strained film's.", "hse06_gap_eV": 2.82, "r2scan_rvv10_gap_without_spin_orbit_coupling_eV": 1.53, "spin_orbit_coupling_included": true, "bare_ionisation_energy_eV": 7.57, "bare_electron_affinity_eV": 4.76}, "fit": "1 cell of Zn₂SnO₄(100) on 4 of OsAl₂(101), with [010] along [010], in 55.8 Å² and 208 atoms; the film is strained by +2.4% and +1.0% in the plane and −1.5% along its normal", "values": {"valence_offset_eV": -2.75, "conduction_offset_eV": -0.96, "work_of_separation_J_per_m2": 3.07, "shortest_distance_across_A": 1.74, "interface_dipole_eV": 0.31, "alignment": "staggered (type II), with the lower conduction edge in Zn₂SnO₄ and the higher valence edge in OsAl₂"}, "standard_errors": {"work_of_separation_J_per_m2": 0.08, "valence_offset_eV": 0.22, "conduction_offset_eV": 0.22, "interface_dipole_eV": 0.27, "shortest_distance_across_A": 0.06}, "definitions": {"valence_offset_eV": "The film's valence edge less the substrate's.", "conduction_offset_eV": "The film's conduction edge less the substrate's.", "work_of_separation_J_per_m2": "The energy to part the interface into two relaxed slabs, with the film still strained.", "shortest_distance_across_A": "The shortest distance between an atom of the substrate and one of the film.", "interface_dipole_eV": "How far joining raises the film's levels against the substrate's, from where a common vacuum level puts them.", "standard_errors": "Rough allowances for tied endings, a field in a slab, charge in r²SCAN's bands or a semimetal's gap on the k-mesh. They aren't statistical, and leave out the method's own error."}, "search": ["the learned potential PET-MAD, with D3's dispersion, relaxed 32 placings of 2 pairs of endings, and has a work of separation of 3.13 J/m² for this one", "OsAl₂ ends, before relaxing and in one cell of its face, in Al, Os at 1.0 Å, Al at 2.0 Å, Al at 2.9 Å", "Zn₂SnO₄ ends, before relaxing and in one cell of its face, in ZnSnO₂, Zn₂O₄ at 1.5 Å, Zn₂Sn₂O₄ at 3.0 Å (the cut goes through a plane of Zn₂Sn₂O₄, and leaves it partly filled, with ZnSnO₂)", "Zn₂SnO₄'s indices are on its ordered cell's axes, and its (100) is the (110) face of its parent spinel"], "other_endings": ["in the same DFT with Zn₂SnO₄ ending in ZnO₂, Zn₂Sn₂O₄ at 1.5 Å, Zn₂O₄ at 3.0 Å (the cut goes through a plane of Zn₂O₄, and leaves it partly filled, with ZnO₂), which ranks 0.01 J/m² behind: valence offset −2.94 eV, conduction offset −1.16 eV, dipole −0.05 eV and work of separation 2.91 J/m², with a bare ionisation energy of 7.41 eV for Zn₂SnO₄ and O–Al nearest across (its joined cell's furthest atom, of Zn, moved 2.42 Å; less sure, for a field in a slab, charge in r²SCAN's own bands, states deep in a bare slab's gap, a rearranged joined cell and the start of a reaction or of mixing)", "another pair of endings ties with the first, in this ranking or in the potential's alone, so its values could have come first"], "bonding": "shortest distance across 1.74 Å (O–Al, the film's atom first); contacts within 1.17 times their covalent radii and 0.7 Å of both atoms' shortest: O–Al 7.2 per nm² at 1.74–1.89 Å, O–Os 1.8 per nm² at 2.33 Å, Zn–Al 1.8 per nm² at 2.51 Å, Zn–Os 3.6 per nm² at 2.52–2.58 Å, Sn–Os 1.8 per nm² at 2.58 Å", "structure": {"cell_A": [[-6.298, 0.0, 0.0], [0.0, -8.863, 0.0], [0.0, 0.0, 61.44]], "symbols": "Al Os Al Al Os Al Al Os Al Al Os Al Al Os Al Al Os Al Al Os Al Al Os Al Al Os Al Al Os Al Al Os Al Al Os Al Al Os Al Al Os Al Al Os Al Al Os Al Al Os Al Al Os Al Al Os Al Al Os Al Al Os Al Al Os Al Al Os Al Al Os Al Al Os Al Al Os Al Al Os Al Al Os Al Al Os Al Al Os Al Al Os Al Al Os Al Zn Sn O O O O Zn Zn O O Zn Zn Sn Sn O O O O O O Zn Zn O O Zn Zn Sn Sn O O O O O O Zn Zn O O Zn Zn Sn Sn O O O O O O Zn Zn O O Zn Zn Sn Sn O O O O O O Zn Zn O O Zn Zn Sn Sn O O O O O O Zn Zn O O Zn Zn Sn Sn O O O O O O Zn Zn O O Zn Zn Sn Sn O O O O O O Zn Zn O O Zn Sn O O", "substrate_atoms": 96, "positions_from_the_learned_potential_A": [[-3.15, -3.67, 6.89], [-3.15, -0.95, 7.87], [-4.72, -2.76, 8.81], [-4.72, -0.31, 9.73], [-3.15, -2.11, 10.81], [-4.72, -3.92, 11.77], [-4.72, -1.46, 12.74], [-3.15, -3.27, 13.74], [-3.15, -0.65, 14.73], [-4.72, -2.58, 15.68], [-3.15, -4.39, 16.68], [-3.15, -1.77, 17.68], [-4.72, -3.7, 18.63], [-4.72, -1.08, 19.62], [-3.15, -2.88, 20.62], [-3.15, -0.38, 21.57], [-4.72, -2.19, 22.57], [-3.15, -4.0, 23.57], [-3.15, -1.54, 24.51], [-4.72, -3.36, 25.48], [-4.7, -0.68, 26.53], [-3.14, -2.71, 27.38], [-4.68, -4.4, 28.46], [-4.69, -1.89, 29.39], [-0.0, -3.67, 6.89], [-6.3, -0.95, 7.87], [-1.57, -2.76, 8.81], [-1.57, -0.31, 9.73], [-6.3, -2.11, 10.81], [-1.57, -3.92, 11.77], [-1.57, -1.46, 12.74], [-6.3, -3.27, 13.74], [-6.3, -0.65, 14.73], [-1.57, -2.58, 15.68], [-6.3, -4.39, 16.68], [-6.3, -1.77, 17.68], [-1.57, -3.7, 18.63], [-1.57, -1.08, 19.62], [-6.3, -2.88, 20.62], [-6.3, -0.38, 21.57], [-1.57, -2.19, 22.57], [-6.3, -4.0, 23.57], [-0.0, -1.54, 24.53], [-1.57, -3.36, 25.47], [-1.62, -0.69, 26.52], [-0.01, -2.66, 27.43], [-1.56, -4.41, 28.44], [-1.67, -1.92, 29.41], [-1.57, -8.1, 6.89], [-1.57, -5.38, 7.87], [-3.15, -7.19, 8.81], [-3.15, -4.74, 9.73], [-1.57, -6.54, 10.81], [-3.15, -8.36, 11.77], [-3.15, -5.89, 12.74], [-1.57, -7.7, 13.74], [-1.57, -5.08, 14.73], [-3.15, -7.01, 15.68], [-1.57, -8.82, 16.68], [-1.57, -6.2, 17.68], [-3.15, -8.13, 18.63], [-3.15, -5.51, 19.62], [-1.57, -7.32, 20.62], [-1.57, -4.82, 21.57], [-3.15, -6.63, 22.57], [-1.57, -8.43, 23.57], [-1.57, -5.97, 24.54], [-3.15, -7.74, 25.52], [-3.14, -5.21, 26.57], [-1.44, -7.09, 27.6], [-3.17, -0.01, 28.38], [-3.14, -6.29, 29.29], [-4.72, -8.1, 6.89], [-4.72, -5.38, 7.87], [-6.3, -7.19, 8.81], [-6.3, -4.74, 9.73], [-4.72, -6.54, 10.81], [-6.3, -8.36, 11.77], [-6.3, -5.89, 12.74], [-4.72, -7.7, 13.74], [-4.72, -5.08, 14.73], [-6.3, -7.01, 15.68], [-4.72, -8.82, 16.68], [-4.72, -6.2, 17.68], [-6.3, -8.13, 18.63], [-6.3, -5.51, 19.62], [-4.72, -7.32, 20.62], [-4.72, -4.82, 21.57], [-6.3, -6.63, 22.57], [-4.72, -8.43, 23.57], [-4.73, -5.97, 24.54], [-0.0, -7.77, 25.54], [-6.28, -5.12, 26.57], [-4.9, -7.1, 27.66], [-0.06, -0.25, 28.44], [-6.14, -4.62, 30.48], [-4.98, -2.35, 53.79], [-4.35, -8.04, 53.95], [-4.88, -6.25, 54.42], [-4.01, -1.05, 54.55], [-5.88, -8.17, 52.7], [-2.72, -8.11, 52.81], [-5.87, -6.1, 52.75], [-2.61, -1.16, 52.56], [-5.74, -3.61, 52.73], [-2.67, -3.29, 52.65], [-2.63, -6.8, 51.37], [-5.79, -0.45, 51.19], [-1.07, -3.58, 51.39], [-4.17, -3.66, 51.26], [-1.13, -1.54, 51.25], [-0.98, -5.64, 51.44], [-4.17, -1.57, 51.24], [-4.31, -5.68, 51.31], [-2.59, -3.62, 49.89], [-5.8, -3.64, 49.94], [-2.63, -1.44, 49.78], [-5.79, -5.8, 49.82], [-2.62, -8.05, 49.73], [-5.78, -7.98, 49.7], [-5.78, -2.32, 48.34], [-2.63, -4.88, 48.34], [-4.2, -8.03, 48.34], [-1.05, -8.03, 48.34], [-4.3, -5.98, 48.34], [-4.1, -1.22, 48.34], [-0.95, -5.98, 48.34], [-1.15, -1.22, 48.34], [-5.77, -8.02, 46.95], [-2.63, -8.04, 46.95], [-5.77, -5.82, 46.87], [-2.63, -1.38, 46.87], [-5.77, -3.61, 46.79], [-2.63, -3.59, 46.79], [-2.63, -6.75, 45.39], [-5.78, -0.45, 45.39], [-1.05, -3.6, 45.4], [-4.2, -3.6, 45.39], [-1.15, -1.55, 45.4], [-0.95, -5.65, 45.39], [-4.1, -1.55, 45.39], [-4.3, -5.65, 45.39], [-2.63, -3.59, 44.0], [-5.78, -3.61, 44.0], [-2.63, -1.38, 43.92], [-5.78, -5.82, 43.92], [-2.63, -8.04, 43.84], [-5.78, -8.02, 43.84], [-5.78, -2.32, 42.45], [-2.63, -4.88, 42.45], [-4.2, -8.03, 42.45], [-1.05, -8.03, 42.44], [-4.3, -5.98, 42.45], [-4.1, -1.22, 42.45], [-0.95, -5.98, 42.45], [-1.15, -1.22, 42.45], [-5.77, -8.02, 41.06], [-2.63, -8.04, 41.06], [-5.77, -5.82, 40.97], [-2.63, -1.38, 40.97], [-5.77, -3.61, 40.89], [-2.63, -3.59, 40.89], [-2.63, -6.75, 39.5], [-5.78, -0.45, 39.5], [-1.05, -3.6, 39.5], [-4.2, -3.6, 39.5], [-1.15, -1.55, 39.5], [-0.95, -5.65, 39.5], [-4.1, -1.55, 39.5], [-4.3, -5.65, 39.5], [-2.63, -3.59, 38.11], [-5.78, -3.61, 38.11], [-2.63, -1.38, 38.02], [-5.78, -5.82, 38.02], [-2.63, -8.04, 37.94], [-5.78, -8.02, 37.94], [-5.78, -2.32, 36.55], [-2.63, -4.88, 36.55], [-4.2, -8.03, 36.55], [-1.05, -8.03, 36.55], [-4.3, -5.98, 36.55], [-4.1, -1.22, 36.55], [-0.95, -5.98, 36.55], [-1.15, -1.22, 36.55], [-5.78, -8.03, 35.16], [-2.62, -8.06, 35.14], [-5.77, -5.6, 35.27], [-2.61, -1.45, 35.05], [-5.74, -3.57, 34.91], [-2.63, -3.62, 34.95], [-2.47, -6.76, 33.6], [-5.88, -0.66, 33.83], [-1.06, -3.62, 33.51], [-4.2, -3.64, 33.52], [-1.19, -1.63, 33.58], [-0.86, -5.65, 33.75], [-4.12, -1.59, 33.56], [-4.15, -5.69, 33.66], [-2.66, -3.75, 32.21], [-5.82, -3.69, 32.05], [-3.5, -0.43, 32.11], [-5.61, -6.59, 32.84], [-2.2, -7.88, 31.96], [-5.4, -8.44, 32.23], [-3.07, -4.04, 30.43], [-0.55, -8.13, 30.76], [-0.07, -6.22, 31.1], [-3.2, -1.36, 30.35]], "relaxed_positions_A": [[-3.15, -3.67, 6.89], [-3.15, -0.95, 7.87], [-4.72, -2.76, 8.81], [-4.72, -0.31, 9.73], [-3.15, -2.11, 10.81], [-4.72, -3.92, 11.77], [-4.72, -1.46, 12.74], [-3.15, -3.27, 13.74], [-3.15, -0.65, 14.73], [-4.72, -2.58, 15.68], [-3.15, -4.39, 16.68], [-3.15, -1.77, 17.68], [-4.72, -3.7, 18.63], [-4.72, -1.08, 19.62], [-3.15, -2.88, 20.62], [-3.15, -0.38, 21.57], [-4.72, -2.19, 22.57], [-3.15, -4.0, 23.57], [-3.15, -1.51, 24.52], [-4.72, -3.34, 25.48], [-4.69, -0.67, 26.54], [-3.13, -2.68, 27.38], [-4.68, -4.36, 28.47], [-4.69, -1.87, 29.4], [-0.0, -3.67, 6.89], [-6.3, -0.95, 7.87], [-1.57, -2.76, 8.81], [-1.57, -0.31, 9.73], [-6.3, -2.11, 10.81], [-1.57, -3.92, 11.77], [-1.57, -1.46, 12.74], [-6.3, -3.27, 13.74], [-6.3, -0.65, 14.73], [-1.57, -2.58, 15.68], [-6.3, -4.39, 16.68], [-6.3, -1.77, 17.68], [-1.57, -3.7, 18.63], [-1.57, -1.08, 19.62], [-6.3, -2.88, 20.62], [-6.3, -0.38, 21.57], [-1.57, -2.19, 22.57], [-6.3, -4.0, 23.57], [0.0, -1.52, 24.54], [-1.57, -3.34, 25.47], [-1.63, -0.68, 26.51], [-0.0, -2.62, 27.42], [-1.54, -4.37, 28.46], [-1.64, -1.91, 29.44], [-1.57, -8.1, 6.89], [-1.57, -5.38, 7.87], [-3.15, -7.19, 8.81], [-3.15, -4.74, 9.73], [-1.57, -6.54, 10.81], [-3.15, -8.36, 11.77], [-3.15, -5.89, 12.74], [-1.57, -7.7, 13.74], [-1.57, -5.08, 14.73], [-3.15, -7.01, 15.68], [-1.57, -8.82, 16.68], [-1.57, -6.2, 17.68], [-3.15, -8.13, 18.63], [-3.15, -5.51, 19.62], [-1.57, -7.32, 20.62], [-1.57, -4.82, 21.57], [-3.15, -6.63, 22.57], [-1.57, -8.43, 23.57], [-1.57, -5.94, 24.54], [-3.15, -7.72, 25.52], [-3.15, -5.19, 26.57], [-1.45, -7.08, 27.58], [-3.15, 0.02, 28.4], [-3.17, -6.23, 29.28], [-4.72, -8.1, 6.89], [-4.72, -5.38, 7.87], [-6.3, -7.19, 8.81], [-6.3, -4.74, 9.73], [-4.72, -6.54, 10.81], [-6.3, -8.36, 11.77], [-6.3, -5.89, 12.74], [-4.72, -7.7, 13.74], [-4.72, -5.08, 14.73], [-6.3, -7.01, 15.68], [-4.72, -8.82, 16.68], [-4.72, -6.2, 17.68], [-6.3, -8.13, 18.63], [-6.3, -5.51, 19.62], [-4.72, -7.32, 20.62], [-4.72, -4.82, 21.57], [-6.3, -6.63, 22.57], [-4.72, -8.43, 23.57], [-4.72, -5.94, 24.54], [-0.0, -7.76, 25.53], [-6.28, -5.1, 26.56], [-4.89, -7.1, 27.64], [-0.06, -0.23, 28.44], [-6.15, -4.54, 30.49], [-4.97, -2.33, 53.81], [-4.34, -8.03, 53.97], [-4.88, -6.24, 54.44], [-4.0, -1.04, 54.57], [-5.87, -8.15, 52.72], [-2.71, -8.1, 52.83], [-5.87, -6.09, 52.77], [-2.6, -1.15, 52.58], [-5.73, -3.6, 52.75], [-2.67, -3.28, 52.67], [-2.63, -6.78, 51.38], [-5.79, -0.44, 51.21], [-1.06, -3.57, 51.41], [-4.16, -3.64, 51.28], [-1.13, -1.53, 51.27], [-0.97, -5.62, 51.46], [-4.16, -1.56, 51.26], [-4.31, -5.67, 51.33], [-2.59, -3.61, 49.91], [-5.8, -3.63, 49.96], [-2.63, -1.42, 49.79], [-5.78, -5.78, 49.84], [-2.61, -8.04, 49.75], [-5.78, -7.97, 49.72], [-5.77, -2.31, 48.36], [-2.62, -4.87, 48.36], [-4.19, -8.02, 48.36], [-1.05, -8.02, 48.36], [-4.3, -5.97, 48.36], [-4.09, -1.21, 48.36], [-0.94, -5.97, 48.36], [-1.15, -1.21, 48.36], [-5.77, -8.01, 46.97], [-2.62, -8.03, 46.97], [-5.77, -5.8, 46.89], [-2.62, -1.37, 46.89], [-5.77, -3.59, 46.8], [-2.62, -3.58, 46.8], [-2.62, -6.74, 45.41], [-5.77, -0.44, 45.41], [-1.05, -3.59, 45.42], [-4.19, -3.59, 45.41], [-1.15, -1.53, 45.41], [-0.94, -5.64, 45.41], [-4.09, -1.53, 45.41], [-4.3, -5.64, 45.41], [-2.62, -3.58, 44.02], [-5.77, -3.59, 44.02], [-2.62, -1.37, 43.94], [-5.77, -5.8, 43.94], [-2.62, -8.03, 43.86], [-5.77, -8.01, 43.86], [-5.77, -2.31, 42.47], [-2.62, -4.87, 42.47], [-4.19, -8.02, 42.47], [-1.05, -8.02, 42.46], [-4.3, -5.97, 42.47], [-4.09, -1.21, 42.47], [-0.94, -5.97, 42.46], [-1.15, -1.21, 42.46], [-5.77, -8.01, 41.07], [-2.62, -8.03, 41.07], [-5.77, -5.8, 40.99], [-2.62, -1.37, 40.99], [-5.77, -3.59, 40.91], [-2.62, -3.58, 40.91], [-2.62, -6.74, 39.52], [-5.77, -0.44, 39.52], [-1.05, -3.59, 39.52], [-4.19, -3.59, 39.52], [-1.15, -1.53, 39.52], [-0.94, -5.64, 39.52], [-4.09, -1.53, 39.52], [-4.3, -5.64, 39.52], [-2.62, -3.58, 38.13], [-5.77, -3.59, 38.13], [-2.62, -1.37, 38.04], [-5.77, -5.8, 38.04], [-2.62, -8.03, 37.96], [-5.77, -8.01, 37.96], [-5.77, -2.31, 36.57], [-2.62, -4.87, 36.57], [-4.19, -8.02, 36.57], [-1.05, -8.02, 36.57], [-4.3, -5.97, 36.57], [-4.09, -1.21, 36.57], [-0.94, -5.97, 36.57], [-1.15, -1.21, 36.57], [-5.77, -8.02, 35.19], [-2.62, -8.04, 35.18], [-5.76, -5.59, 35.27], [-2.61, -1.42, 35.05], [-5.74, -3.56, 34.95], [-2.64, -3.61, 34.98], [-2.45, -6.74, 33.61], [-5.88, -0.62, 33.81], [-1.07, -3.61, 33.55], [-4.2, -3.61, 33.55], [-1.18, -1.61, 33.63], [-0.85, -5.64, 33.78], [-4.12, -1.56, 33.58], [-4.15, -5.67, 33.7], [-2.66, -3.72, 32.25], [-5.83, -3.66, 32.11], [-3.51, -0.4, 32.11], [-5.58, -6.55, 32.82], [-2.17, -7.88, 32.01], [-5.4, -8.41, 32.21], [-3.06, -4.01, 30.44], [-0.56, -8.05, 30.75], [-0.06, -6.15, 31.11], [-3.19, -1.3, 30.32]], "largest_force_eV_per_A": 0.062}, "notes_on_the_results": {"warnings": ["Alone, the slab of OsAl₂ has states deep in its gap, as a face that isn't fully reconstructed does. Its bare levels, the dipole and the work may therefore be far from a real surface's, and so may the line-up where the crystals hardly bond.", "Zn₂SnO₄'s bare levels, and so the dipole, are those of its partly filled plane, and may be far from a real surface's. So may the line-up, where the crystals hardly bond.", "In r²SCAN's narrower gaps the two crystals' bands overlap, so charge that passes between them may make the offsets too small.", "The joined cell has rearranged, moving an atom of Al in OsAl₂ by 2.0 Å and an atom of O in Zn₂SnO₄ by 2.1 Å, and another search could end elsewhere.", "The crystals have begun to react or mix, and the values include that. These atoms have lost at least half of their shortest bonds to their own crystal, and are bonded to the other: 1 Zn of Zn₂SnO₄ (from O to Al) and 1 O of Zn₂SnO₄ (from Sn to Al).", "Alone, the slab of Zn₂SnO₄ has rearranged, moving an atom of Zn by 3.1 Å. Its bare levels are that slab's, and the work is measured against it."]}, "run_times": ["structure search with the learned potential PET-MAD and D3 (208 atoms): 1,195 s on 16 vCPUs (AMD EPYC).", "r²SCAN+rVV10 potentials and edges of a bulk crystal in our DFT code, 2 runs (3 to 14 atoms): 3 to 10 s each on 16 vCPUs (AMD EPYC).", "HSE06 band edges of a bulk crystal in our DFT code, 2 runs (3 to 14 atoms): 5 to 15 s each on 16 vCPUs (AMD EPYC).", "r²SCAN+rVV10 relaxation of a slab in our DFT code, 5 runs (96 to 208 atoms): 94 to 1,127 s each on 16 vCPUs (AMD EPYC, Intel Xeon).", "r²SCAN+rVV10 single point of a slab in our DFT code, 2 runs (208 atoms): 241 to 647 s each on 60 vCPUs (AMD EPYC, Intel Xeon).", "r²SCAN+rVV10 single point of a slab in our DFT code, 3 runs (96 to 112 atoms): 101 to 217 s each on 16 vCPUs (AMD EPYC, Intel Xeon)."]}